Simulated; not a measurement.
{"formula": "LaPdGe", "space_group": "I4_1md", "property": "orbital make-up of the electronic states", "method": {"name": "r²SCAN, with Löwdin's projections of the states", "program": "our DFT code", "known_error": "In our tests on 61 crystals, our DFT code and VASP agreed within 0.05 eV on a centre and 1 point on a share nine times in ten, but another choice of orbitals often changes a share by 10 to 60% of itself, and typically moves a centre by 0.1 eV, or by 0.3 for an early metal's d and 0.7 for a metal's p."}, "notes": ["Our DFT code projects the states on free atoms' orbitals, made orthogonal by Löwdin's method, and our own script averages over energy, so counts and shares are approximate.", "A shell's centre is the mean energy of the middle 80% of its filled states, over all its element's atoms, and its marks are the means around their 10% and 90% points. Its count includes its share of the bonds, so a formally empty shell has one too.", "Energies are from the Fermi level, and states are counted down to −12 eV, or −17 for La 5d, Ge 4s and Ge 4p. A shell may have gaps between its marks, so its centre is a mean and needn't be a level. Weight in a distant band can pull a mark far out, and the centre too.", "Densities of states are of both spins, and are converged to about 5%, except beside narrow peaks and in dips. Those at the Fermi level are averaged over about 0.1 eV, so beside a steep edge they take in its tail.", "The rest of the states lies in shells that aren't named, such as most elements' outer s, or in no orbital, as between the atoms. Most metals' empty p shells aren't projected on, so their neighbours' counts and shares take in part of that weight.", "The d shell of La is wide enough to take in part of the neighbours' states, so its weight in the filled states and at the Fermi level can be too high.", "The f shell of La is empty in the free atom, so its count is mixed in from other states, and its weight in the filled states and at the Fermi level depends much on the projection."], "caution": "The crystal's structure or ground state is in some doubt; see the notes after the results.", "values": {"filled_shells": {"La 5d": {"electrons_per_atom": 1.9, "centre_eV": -2.25, "lower_mark_eV": -6.7, "upper_mark_eV": -0.4}, "La 4f": {"electrons_per_atom": 0.2, "centre_eV": -1.6, "lower_mark_eV": -4.4, "upper_mark_eV": -0.2}, "Pd 4d": {"electrons_per_atom": 9.2, "centre_eV": -3.39, "lower_mark_eV": -4.3, "upper_mark_eV": -2.1}, "Ge 4s": {"electrons_per_atom": 1.4, "centre_eV": -8.49, "lower_mark_eV": -9.0, "upper_mark_eV": -4.4}, "Ge 4p": {"electrons_per_atom": 3.0, "centre_eV": -2.23, "lower_mark_eV": -4.4, "upper_mark_eV": -0.4}}, "states_at_the_fermi_level_per_eV_per_atom": 0.55, "mean_states_per_eV_per_atom_in_ranges_from_the_fermi_level": {"−1.5 to 0 eV": 0.71, "−0.3 to 0 eV": 0.56, "0 to 0.3 eV": 0.52, "0 to 1.5 eV": 0.61}, "shares_at_the_fermi_level_percent": {"Ge 4p": 40, "La 5d": 34, "Pd 4d": 15, "La 4f": 5, "Ge 4s": 1, "the rest": 6}, "states_at_the_fermi_level_per_eV_per_atom_of_its_element": {"La 5d": 0.55, "La 4f": 0.086, "Pd 4d": 0.25, "Ge 4s": 0.012, "Ge 4p": 0.65}}, "structure": {"cell": {"a": 4.287, "c": 15.123}, "sites": [["La", "4a", 0, 0, 0], ["Pd", "4a", 0, 0, 0.4154], ["Ge", "4a", 0, 0, 0.5813]], "relaxed_in": "r²SCAN", "starting_structure": "a guess, made by putting other elements into another crystal's structure, and relaxing or resizing it with learned potentials"}, "ground_state": {"method": "r²SCAN", "program": "our DFT code", "energy_above_hull_meV_per_atom": 7, "magnetic_order": "none"}, "notes_on_the_results": {"notes": ["Within 1.5 eV of the Fermi level the density of states, per eV and atom and averaged over about 0.1 eV, is highest (1.08) at −0.75 eV. It stays above half of that from −1.38 to +0.08 eV. Within 1.5 eV of the Fermi level it is lowest (0.22) at the lower end of that range.", "The remaining notes are on the crystal's structure and ground state.", "The crystal lies 7 meV per atom above another structure of this formula, one built by analogy with a form of PrPdGe, in space group Pnma."]}, "run_times": {"this_property": ["Our DFT code, r²SCAN single point with density of states (6 atoms, 9×9×9 k-mesh, 16×16×16 k-mesh for the density of states): 28 s on 16 vCPUs (AMD EPYC)."]}}